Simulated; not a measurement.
{"formula": "SrPtAl9", "space_group": "P6_3/mmc", "property": "Bader charges", "method": {"name": "r²SCAN, with Bader's analysis of the density", "program": "our DFT code", "known_error": "In our tests on over 100 crystals, our DFT code's and VASP's mean charges of an element differed by 0.01 e in the median, and by about 0.3 e at most, in perchlorates, where our DFT code's match a calculation with all the electrons."}, "notes": ["Sites are numbered by element in the order of the structure's list, and are given only where an element's atoms differ by 0.05 e or more.", "A Bader charge is not an oxidation state: in a salt it's usually smaller, and in an alloy it also counts how the atoms share the space.", "Our own script averages the atoms' charges, and gives any maximum of the density on a bond between two like atoms of a non-metal or metalloid to those atoms.", "Electrons between the atoms, as in an electride, count as an atom's unless the density has a maximum there.", "The values leave out spin–orbit coupling."], "structure": {"cell": {"a": 7.624, "c": 8.206}, "sites": [["Sr", "2b", 0, 0, 0.25], ["Pt", "2c", "1/3", "2/3", 0.25], ["Al", "6h", 0.5276, 0.0552, 0.25], ["Al", "12k", 0.2086, 0.4172, 0.0078]], "relaxed_in": "r²SCAN", "starting_structure": "a guess, made by putting other elements into another crystal's structure, and relaxing or resizing it with learned potentials"}, "values": {"mean_charges_e": {"Sr": 1.34, "Pt": -4.77, "Al": 0.38}, "charges_of_unlike_sites_e": {"Al1": 0.48, "Al2": 0.33}, "mean_basin_volumes_Å3": {"Sr": 19.8, "Pt": 38.2, "Al": 16.5}}, "ground_state": {"method": "r²SCAN", "program": "our DFT code", "energy_above_hull_meV_per_atom": 18, "magnetic_order": "none"}, "run_times": {"this_property": ["Our DFT code, r²SCAN single point with Bader charges (22 atoms, 294 k-points): 22 s on 16 vCPUs (AMD EPYC)."]}}